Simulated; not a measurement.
{"material": "P2₁3 CoSi(100) on Fm-3m Tl₂PtCl₆(100)", "family": "metals on semiconductors and insulators", "design": {"substrate": "Tl2PtCl6", "film": "CoSi", "fit": 1}, "method": "One abrupt interface between two stoichiometric slabs in vacuum, at 0 K, with the film strained to the substrate. Indices are on the axes of each space group's standard setting. Each crystal was relaxed beforehand in r²SCAN+rVV10 in VASP. The learned potential PET-MAD ranked its faces and endings, and with D3 chose the arrangement, and but for magnetic metals and some other magnets set the film's thinning and inner displacements and each slab's far face, which DFT holds as they are. r²SCAN+rVV10 in our DFT code (PAW, 480 eV, dipole correction) relaxed up to 6 Å on each side of the interface, and the same atoms of each slab alone, for up to three pairs of endings. The values are those of the pair with the highest work of separation less the cost of its two cuts, which is the potential's less what the bare slabs gain in DFT. Band edges are those of the unstrained bulk crystals in HSE06, plus any spin–orbit shift from r²SCAN in VASP, lined up by the atoms' potentials in each slab's middle, and followed to the interface along any field there.", "check_against_measurements": {"summary": "The barriers were compared with published measurements on 249 pairs, whatever face was measured and with a pair's two barriers related by its measured gap, and were 0.45 eV off for electrons and 0.53 for holes (root mean square), with the largest misses on wide gaps. Their differences between two substrates under one metal beat predicting none, though for electrons only narrowly without the gaps of over 5 eV, but those between two metals on one substrate didn't: they were 0.44 eV off against 0.38, though 70% of those measured at 0.2 eV or more had the right sign. The works were compared with those of 62 pairs, mostly from liquid drops on ceramics or glass and then raised by 28% (the median by which the solid metals' calculated surface energies exceed their liquids' measured surface tensions), and were 0.76 J/m² too high on average, most of all on nitrides, SiC and diamond, and their differences were worse than predicting none (1.04 against 0.54 J/m²). The dipole is unchecked. Where two metals' barriers were calculated to differ by 0.65 eV or more, the measured difference was typically a third of that, so a ranking of metals is the calculation's, and may not hold in real contacts. The 25 electron barriers that were calculated at 0.6 eV or less, with 1.5 eV or more for holes, were 0.5 eV too low on average. About a fifth of the library was added after this comparison: most of its magnets, ordered alloys and semimetals, every crystal of over 24 atoms, and those with Pr, Nd or a noble gas. Eleven electron barriers with those metals, seven of them Cr's, were then 0.77 eV off, or 0.43 without Cr on BN, which was 2.2 eV too low. Three more were stopped unfinished.", "properties": {"electron barrier": {"bar": "missed, with an error in a change of substrate of 0.63 eV, against a bar of 0.40 and 1.31 for predicting no change", "least_change_taken_as_resolved": "0.65 eV"}, "hole barrier": {"bar": "missed, with an error in a change of substrate of 0.80 eV, against a bar of 0.40 and 1.71 for predicting no change", "least_change_taken_as_resolved": "0.8 eV"}}, "failed": {"a barrier's change between two metals on one substrate": "an error of 0.44 eV, against a bar of 0.40 and 0.38 for predicting no change", "work of separation": "an error in a change of 1.04 J/m², against a bar of 0.45 and 0.54 for predicting no change"}}, "known_limit": "Against measurements of liquid metals on crystals with a gap, this method's works of separation did worse than predicting no change. They are those of ideal, clean faces, and can be many times the measured ones, above all on diamond, SiC and nitrides. Our DFT code often warns that a k-mesh, which is shifted off Γ, lacks the crystal's symmetry. For 107 bulk crystals with that warning, the HSE06 gaps were within 0.1 eV of VASP's. Its effect on the slabs is untested.", "warnings": ["Nothing tests how far the two crystals would react in time, or whether this interface could be grown. Other faces, endings or oxygen contents can give very different values."], "caution": "Some of these results are doubtful; see the notes after them.", "substrate": {"formula": "Tl2PtCl6", "space_group": "Fm-3m", "lattice_lengths_A": [9.698, 9.698, 9.698], "face": "(100)", "cells_in_the_ending": 1, "outer_planes_before_relaxing": "TlCl, PtCl₄ at 2.4 Å (the cut goes through a plane of Tl₂Cl₂, and leaves it partly filled, with TlCl)", "on_the_relaxed_bare_face": "each element's outermost atom lies at a depth of 0.0 Å for Cl, 0.4 Å for Tl and 2.3 Å for Pt", "hse06_gap_eV": 2.56, "r2scan_rvv10_gap_without_spin_orbit_coupling_eV": 1.67, "spin_orbit_coupling_included": true, "bare_ionisation_energy_eV": 6.97, "bare_electron_affinity_eV": 4.41}, "film": {"formula": "CoSi", "space_group": "P2_13", "lattice_lengths_A": [4.376, 4.376, 4.376], "face": "(100)", "cells_in_the_ending": 1, "outer_planes_before_relaxing": "CoSi, CoSi at 0.9 Å, CoSi at 2.2 Å", "on_the_relaxed_bare_face": "each element's outermost atom lies at a depth of 0.0 Å for Si and 0.0 Å for Co", "note": "The lattice lengths are the unstrained crystal's, and the bare levels the strained film's.", "bare_work_function_eV": 4.6}, "fit": "5 cells of CoSi(100) on 2 of Tl₂PtCl₆(100), with [02-1] along [001], in 94.0 Å² and 192 atoms; the film is strained by −0.9% and −0.9% in the plane and +0.9% along its normal", "values": {"electron_barrier_eV": 0.62, "hole_barrier_eV": 1.94, "work_of_separation_J_per_m2": 0.56, "shortest_distance_across_A": 2.22, "interface_dipole_eV": -0.43}, "standard_errors": {}, "definitions": {"electron_barrier_eV": "The substrate's conduction edge less the Fermi level.", "hole_barrier_eV": "The Fermi level less the substrate's valence edge.", "work_of_separation_J_per_m2": "The energy to part the interface into two relaxed slabs, with the film still strained.", "shortest_distance_across_A": "The shortest distance between an atom of the substrate and one of the film.", "interface_dipole_eV": "How far joining raises the film's levels against the substrate's, from where a common vacuum level puts them."}, "search": ["the learned potential PET-MAD, with D3's dispersion, relaxed 32 placings, and has a work of separation of 0.57 J/m² for this one", "Tl₂PtCl₆ ends, before relaxing and in one cell of its face, in TlCl, PtCl₄ at 2.4 Å (the cut goes through a plane of Tl₂Cl₂, and leaves it partly filled, with TlCl)", "CoSi ends, before relaxing and in one cell of its face, in CoSi, CoSi at 0.9 Å, CoSi at 2.2 Å", "CoSi is chiral, and the search may have laid it in either hand"], "other_endings": [], "bonding": "shortest distance across 2.22 Å (Si–Cl, the film's atom first); contacts within 1.17 times their covalent radii and 0.7 Å of both atoms' shortest: Si–Cl 1.1 per nm² at 2.22 Å, Co–Cl 2.1 per nm² at 2.24–2.36 Å, Co–Tl 1.1 per nm² at 2.57 Å", "structure": {"cell_A": [[6.857, 6.857, 0.0], [-6.857, 6.857, 0.0], [0.0, 0.0, 48.0]], "symbols": "Tl Cl Pt Cl Cl Cl Cl Cl Tl Tl Cl Pt Cl Cl Cl Cl Cl Tl Tl Cl Pt Cl Cl Cl Cl Cl Tl Tl Cl Pt Cl Cl Cl Cl Cl Tl Tl Cl Pt Cl Cl Cl Cl Cl Tl Tl Cl Pt Cl Cl Cl Cl Cl Tl Tl Cl Pt Cl Cl Cl Cl Cl Tl Tl Cl Pt Cl Cl Cl Cl Cl Tl Co Si Si Co Co Si Si Co Co Si Si Co Co Si Si Co Co Si Si Co Co Si Si Co Co Si Si Co Co Si Si Co Co Si Si Co Co Si Si Co Co Si Si Co Co Si Si Co Co Si Si Co Co Si Si Co Co Si Si Co Co Si Si Co Co Si Si Co Co Si Si Co Co Si Si Co Co Si Si Co Co Si Si Co Co Si Si Co Co Si Si Co Co Si Si Co Co Si Si Co Co Si Si Co Co Si Si Co Co Si Si Co Co Si Si Co Co Si Si Co", "substrate_atoms": 72, "positions_from_the_learned_potential_A": [[-3.44, 6.86, 7.73], [3.42, 3.42, 7.41], [-3.43, 10.28, 9.74], [1.77, 5.07, 9.77], [-1.78, 8.63, 9.76], [-5.07, 8.62, 9.77], [5.06, 5.08, 9.76], [-3.43, 10.28, 12.08], [0.01, 3.43, 12.19], [-3.43, 6.85, 12.26], [6.86, 6.86, 12.33], [0.0, 0.0, 14.67], [-1.65, 8.5, 14.67], [1.65, 5.21, 14.67], [5.21, 5.21, 14.67], [1.65, 1.65, 14.67], [0.0, 13.71, 17.0], [-3.43, 6.86, 17.09], [0.0, 3.43, 17.09], [-3.43, 10.29, 17.19], [3.43, 3.43, 19.52], [1.78, 5.07, 19.52], [-1.78, 8.64, 19.52], [1.78, 1.78, 19.52], [5.07, 5.07, 19.52], [3.36, 3.42, 21.87], [0.03, 3.39, 21.82], [-3.31, 6.83, 21.8], [-6.49, 7.02, 22.27], [6.66, 6.88, 24.56], [-1.66, 8.48, 24.1], [1.42, 5.12, 25.17], [5.12, 5.22, 24.03], [1.34, 1.67, 25.24], [5.72, 6.63, 26.85], [-0.67, 3.38, 26.35], [3.41, 6.86, 7.73], [3.42, 10.28, 7.41], [3.43, 10.28, 9.74], [1.77, 11.93, 9.77], [5.07, 8.63, 9.76], [1.78, 8.62, 9.77], [-1.79, 5.08, 9.76], [3.43, 10.28, 12.08], [0.01, 10.28, 12.19], [3.43, 6.85, 12.26], [-0.0, 6.86, 12.33], [-0.0, 6.86, 14.67], [5.21, 8.5, 14.67], [1.65, 12.07, 14.67], [-1.65, 5.21, 14.67], [1.65, 8.5, 14.67], [-0.0, 6.86, 17.0], [3.43, 6.86, 17.09], [0.0, 10.29, 17.09], [3.43, 10.29, 17.19], [3.43, 10.29, 19.52], [1.78, 11.93, 19.52], [5.07, 8.64, 19.52], [1.78, 8.64, 19.52], [-1.78, 5.07, 19.52], [3.4, 10.3, 21.87], [0.06, 10.31, 21.82], [3.49, 6.88, 21.79], [0.28, 6.62, 22.29], [-0.07, 6.83, 24.59], [5.06, 8.57, 24.29], [1.47, 12.12, 24.9], [-1.77, 5.2, 24.48], [1.6, 8.45, 24.73], [-0.65, 7.17, 26.86], [-0.43, 10.27, 26.26], [0.88, 1.51, 40.52], [-5.9, 6.05, 40.59], [-3.9, 7.73, 39.94], [5.8, 6.74, 39.7], [-5.53, 6.9, 38.42], [-0.2, 11.93, 38.43], [6.07, 7.57, 37.61], [1.83, 11.31, 37.53], [0.86, 1.54, 36.27], [-5.85, 6.11, 36.23], [-3.89, 7.74, 35.41], [5.84, 6.73, 35.36], [-5.53, 6.9, 34.08], [-0.19, 11.94, 34.03], [6.06, 7.56, 33.21], [1.83, 11.3, 33.17], [0.85, 1.54, 31.91], [-5.85, 6.1, 31.84], [-3.88, 7.74, 31.01], [5.85, 6.75, 31.01], [-5.57, 6.91, 29.75], [-0.2, 11.92, 29.59], [-0.75, 0.83, 28.86], [1.86, 11.32, 28.88], [-1.86, 6.99, 40.52], [-1.78, 4.68, 40.59], [0.21, 6.36, 39.94], [-3.8, 5.37, 39.7], [-1.42, 5.52, 38.42], [-2.94, 3.7, 38.43], [-3.53, 6.2, 37.61], [-0.92, 3.08, 37.53], [-1.89, 7.02, 36.27], [-1.74, 4.74, 36.23], [0.23, 6.37, 35.41], [-3.76, 5.36, 35.36], [-1.41, 5.53, 34.08], [-2.93, 3.71, 34.03], [-3.54, 6.19, 33.21], [-0.91, 3.08, 33.17], [-1.89, 7.02, 31.91], [-1.74, 4.72, 31.85], [0.24, 6.38, 31.0], [-3.76, 5.37, 31.02], [-1.44, 5.54, 29.78], [-2.94, 3.74, 29.46], [-3.54, 6.25, 28.84], [-0.85, 3.13, 28.85], [-0.49, 11.11, 40.52], [-0.41, 8.79, 40.59], [1.58, 10.47, 39.94], [-2.43, 9.49, 39.7], [-0.04, 9.64, 38.42], [-1.57, 7.81, 38.43], [-2.16, 10.31, 37.61], [0.45, 7.2, 37.53], [-0.51, 11.14, 36.27], [-0.37, 8.85, 36.23], [1.6, 10.48, 35.41], [-2.39, 9.47, 35.36], [-0.04, 9.65, 34.08], [-1.56, 7.82, 34.03], [-2.16, 10.31, 33.22], [0.46, 7.19, 33.16], [-0.52, 11.14, 31.92], [-0.36, 8.84, 31.84], [1.62, 10.48, 30.99], [-2.38, 9.49, 31.03], [-0.07, 9.64, 29.76], [-1.59, 7.83, 29.59], [-2.16, 10.36, 28.82], [0.48, 7.22, 28.81], [3.63, 9.74, 40.52], [3.7, 7.42, 40.59], [-1.16, 2.24, 39.94], [1.69, 8.12, 39.7], [4.07, 8.27, 38.42], [2.55, 6.44, 38.43], [1.95, 8.94, 37.61], [4.57, 5.82, 37.53], [3.6, 9.77, 36.27], [3.75, 7.48, 36.23], [-1.14, 2.25, 35.41], [1.72, 8.1, 35.36], [4.07, 8.28, 34.08], [2.55, 6.45, 34.03], [1.95, 8.93, 33.21], [4.57, 5.82, 33.16], [3.58, 9.76, 31.91], [3.75, 7.47, 31.81], [-1.14, 2.28, 31.01], [1.73, 8.08, 30.97], [4.06, 8.31, 29.73], [2.55, 6.49, 29.44], [1.96, 9.01, 28.82], [4.62, 5.82, 28.9], [2.26, 5.62, 40.52], [2.33, 3.3, 40.59], [4.33, 4.99, 39.94], [0.32, 4.0, 39.7], [2.7, 4.15, 38.42], [1.18, 2.33, 38.43], [0.58, 4.83, 37.61], [-3.66, 8.57, 37.53], [2.23, 5.65, 36.27], [2.38, 3.36, 36.23], [4.34, 4.99, 35.41], [0.35, 3.99, 35.36], [2.7, 4.16, 34.08], [1.18, 2.34, 34.03], [0.58, 4.82, 33.21], [-3.66, 8.56, 33.17], [2.22, 5.65, 31.9], [2.38, 3.36, 31.83], [4.35, 5.0, 31.0], [0.36, 3.99, 31.02], [2.67, 4.18, 29.73], [1.18, 2.35, 29.52], [0.62, 4.9, 28.89], [-3.61, 8.56, 28.9]], "relaxed_positions_A": [[-3.44, 6.86, 7.73], [3.42, 3.42, 7.41], [-3.43, 10.28, 9.74], [1.77, 5.07, 9.77], [-1.78, 8.63, 9.76], [-5.07, 8.62, 9.77], [5.06, 5.08, 9.76], [-3.43, 10.28, 12.08], [0.01, 3.43, 12.19], [-3.43, 6.85, 12.26], [6.86, 6.86, 12.33], [0.0, 0.0, 14.67], [-1.65, 8.5, 14.67], [1.65, 5.21, 14.67], [5.21, 5.21, 14.67], [1.65, 1.65, 14.67], [0.0, 13.71, 17.0], [-3.43, 6.86, 17.09], [0.0, 3.43, 17.09], [-3.43, 10.29, 17.19], [3.43, 3.43, 19.52], [1.78, 5.07, 19.52], [-1.78, 8.64, 19.52], [1.78, 1.78, 19.52], [5.07, 5.07, 19.52], [3.38, 3.42, 21.85], [0.03, 3.32, 21.9], [-3.46, 6.83, 21.88], [-6.57, 6.98, 21.96], [6.71, 6.9, 24.48], [-1.63, 8.51, 24.08], [1.45, 5.15, 25.06], [5.14, 5.23, 24.08], [1.38, 1.7, 25.06], [5.74, 6.62, 26.96], [-0.65, 3.35, 26.31], [3.41, 6.86, 7.73], [3.42, 10.28, 7.41], [3.43, 10.28, 9.74], [1.77, 11.93, 9.77], [5.07, 8.63, 9.76], [1.78, 8.62, 9.77], [-1.79, 5.08, 9.76], [3.43, 10.28, 12.08], [0.01, 10.28, 12.19], [3.43, 6.85, 12.26], [-0.0, 6.86, 12.33], [0.0, 6.86, 14.67], [5.21, 8.5, 14.67], [1.65, 12.07, 14.67], [-1.65, 5.21, 14.67], [1.65, 8.5, 14.67], [0.0, 6.86, 17.0], [3.43, 6.86, 17.09], [0.0, 10.29, 17.09], [3.43, 10.29, 17.19], [3.43, 10.29, 19.52], [1.78, 11.93, 19.52], [5.07, 8.64, 19.52], [1.78, 8.64, 19.52], [-1.78, 5.07, 19.52], [3.41, 10.3, 21.85], [0.05, 10.41, 21.89], [3.49, 6.88, 21.86], [0.28, 6.61, 22.2], [-0.06, 6.84, 24.53], [5.07, 8.55, 24.29], [1.52, 12.16, 24.74], [-1.76, 5.23, 24.44], [1.62, 8.44, 24.65], [-0.58, 7.14, 26.84], [-0.28, 10.31, 26.2], [0.86, 1.49, 40.57], [-5.92, 6.03, 40.64], [-3.93, 7.71, 39.98], [5.78, 6.73, 39.74], [-5.56, 6.88, 38.46], [-0.22, 11.91, 38.48], [6.04, 7.55, 37.65], [1.8, 11.3, 37.57], [0.83, 1.52, 36.31], [-5.88, 6.09, 36.27], [-3.91, 7.72, 35.46], [5.81, 6.71, 35.41], [-5.55, 6.89, 34.12], [-0.22, 11.92, 34.07], [6.04, 7.55, 33.25], [1.82, 11.29, 33.21], [0.83, 1.53, 31.91], [-5.87, 6.09, 31.86], [-3.9, 7.73, 31.04], [5.83, 6.75, 31.0], [-5.58, 6.92, 29.75], [-0.2, 11.91, 29.62], [-0.76, 0.84, 28.87], [1.86, 11.31, 28.91], [-1.88, 6.98, 40.57], [-1.81, 4.66, 40.64], [0.19, 6.34, 39.98], [-3.82, 5.36, 39.74], [-1.44, 5.51, 38.46], [-2.97, 3.69, 38.48], [-3.56, 6.18, 37.65], [-0.94, 3.07, 37.57], [-1.91, 7.01, 36.31], [-1.76, 4.72, 36.27], [0.2, 6.35, 35.46], [-3.79, 5.34, 35.41], [-1.44, 5.52, 34.12], [-2.96, 3.69, 34.07], [-3.56, 6.18, 33.26], [-0.93, 3.06, 33.21], [-1.91, 7.01, 31.92], [-1.77, 4.71, 31.87], [0.21, 6.37, 31.04], [-3.77, 5.36, 31.03], [-1.46, 5.54, 29.78], [-2.95, 3.72, 29.48], [-3.55, 6.26, 28.89], [-0.84, 3.14, 28.86], [-0.51, 11.09, 40.57], [-0.44, 8.78, 40.64], [1.56, 10.46, 39.98], [-2.45, 9.47, 39.74], [-0.07, 9.62, 38.46], [-1.59, 7.8, 38.48], [-2.19, 10.3, 37.65], [0.43, 7.18, 37.57], [-0.54, 11.12, 36.31], [-0.39, 8.84, 36.27], [1.57, 10.46, 35.46], [-2.42, 9.46, 35.41], [-0.07, 9.63, 34.12], [-1.59, 7.81, 34.07], [-2.18, 10.29, 33.26], [0.45, 7.18, 33.21], [-0.53, 11.12, 31.92], [-0.38, 8.83, 31.87], [1.6, 10.47, 31.03], [-2.4, 9.49, 31.03], [-0.09, 9.64, 29.77], [-1.58, 7.83, 29.59], [-2.17, 10.36, 28.88], [0.49, 7.21, 28.82], [3.6, 9.72, 40.57], [3.68, 7.4, 40.64], [-1.19, 2.23, 39.98], [1.66, 8.1, 39.74], [4.04, 8.25, 38.46], [2.52, 6.43, 38.48], [1.93, 8.93, 37.65], [4.54, 5.81, 37.57], [3.57, 9.75, 36.31], [3.72, 7.46, 36.27], [-1.17, 2.24, 35.46], [1.7, 8.09, 35.41], [4.05, 8.26, 34.12], [2.52, 6.44, 34.07], [1.93, 8.92, 33.25], [4.56, 5.81, 33.2], [3.57, 9.75, 31.91], [3.73, 7.46, 31.85], [-1.16, 2.27, 31.04], [1.7, 8.08, 30.97], [4.05, 8.29, 29.73], [2.56, 6.47, 29.5], [1.96, 9.02, 28.86], [4.62, 5.81, 28.87], [2.23, 5.61, 40.57], [2.31, 3.29, 40.64], [4.3, 4.97, 39.98], [0.29, 3.99, 39.74], [2.67, 4.14, 38.46], [1.15, 2.31, 38.48], [0.56, 4.81, 37.65], [-3.69, 8.55, 37.57], [2.2, 5.64, 36.31], [2.35, 3.35, 36.27], [4.32, 4.98, 35.46], [0.33, 3.97, 35.41], [2.68, 4.15, 34.12], [1.15, 2.32, 34.07], [0.56, 4.81, 33.25], [-3.68, 8.55, 33.21], [2.2, 5.64, 31.91], [2.36, 3.35, 31.86], [4.33, 5.0, 31.03], [0.34, 3.98, 31.02], [2.65, 4.17, 29.74], [1.19, 2.34, 29.53], [0.61, 4.91, 28.94], [-3.61, 8.56, 28.92]], "largest_force_eV_per_A": 0.056}, "notes_on_the_results": {"warnings": ["Tl₂PtCl₆'s bare levels, and so the dipole, are those of its partly filled plane, and may be far from a real surface's. So may the line-up, where the crystals hardly bond."]}, "run_times": ["structure search with the learned potential PET-MAD and D3 (192 atoms): 429 s on 16 vCPUs (AMD EPYC).", "r²SCAN+rVV10 potentials and edges of a bulk crystal in our DFT code (9 atoms): 7 s on 16 vCPUs (AMD EPYC).", "HSE06 band edges of a bulk crystal in our DFT code (9 atoms): 12 s on 16 vCPUs (AMD EPYC).", "r²SCAN+rVV10 relaxation of a slab in our DFT code, 3 runs (72 to 192 atoms): 81 to 1,113 s each on 16 vCPUs (Intel Xeon).", "r²SCAN+rVV10 single point of a slab in our DFT code (192 atoms): 291 s on 60 vCPUs (AMD EPYC).", "r²SCAN+rVV10 single point of a slab in our DFT code, 2 runs (72 to 120 atoms): 89 to 186 s each on 16 vCPUs (Intel Xeon)."]}